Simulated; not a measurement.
{"series": "The size of Ta on a site of Ge in crystals with a gap, at the charge 0", "what_changes": "the host", "about": "These values are gathered from the members' own records, and the series may have further members that aren't given here. A pair of members is compared in the methods that have both. The methods disagree on it if two put it in opposite orders, each by more than any stated margin, and it's otherwise too close to tell if one is within that margin. Signs are counted likewise. A percentage is null where the mean size is within the margin. Agreement between methods doesn't show that they're right.", "quantities": [{"quantity": "the relaxation volume, in Å³", "methods_and_checks": ["Plane-wave PAW DFT, from supercells' stresses, with each method on its own lattice. Against measurements, and as a share of their mean size, HSE06 missed the volumes of 12 dopants in Si, Ge, GaAs and diamond by 20% on average, the pressure shifts of 16 levels in Si, Ge, GaAs and InP by 19%, and the traceless dipoles of 6 defects in Si and diamond by 26%, with every clear sign right. Most of those levels' shifts are largely the band's own. No other host was checked, and so no oxide or nitride."], "members": [{"member": "germanium", "note": "This volume may depend on the supercell."}, {"member": "rutile GeO2", "HSE06": 8.2, "DD-r²SCAN": 8.3, "r²SCAN": 8.4}]}]}